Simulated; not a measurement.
{"material": "I-42m Zr₃GeO₈(001) on F-43m BeS(110)", "family": "junctions of semiconductors and insulators", "design": {"substrate": "BeS", "film": "Zr3GeO8", "fit": 1}, "method": "One abrupt interface between two stoichiometric slabs in vacuum, at 0 K, with the film strained to the substrate. Each crystal was relaxed beforehand in r²SCAN+rVV10 in VASP. The learned potential PET-MAD ranked its faces and endings, and with D3 chose the arrangement, and but for a ferromagnet set the film's thinning and inner displacements and each slab's far face, which DFT holds as they are. r²SCAN+rVV10 in our DFT code (PAW, 480 eV, dipole correction) relaxed up to 6 Å on each side of the interface, and the same atoms of each slab alone, for up to three pairs of endings. The values are those of the pair with the highest work of separation less what its two cuts cost in the potential. Band edges are those of the unstrained bulk crystals in HSE06, plus any spin–orbit shift from r²SCAN in VASP, lined up by the atoms' potentials in each slab's middle, and followed to the interface along any field there.", "check_against_measurements": {"summary": "The valence offsets were compared with published measurements on 103 pairs, whatever face was measured, and the conduction offsets on 40, many of them derived from measured gaps. They were 0.91 and 0.93 eV off (root mean square). Half of the valence offsets were within 0.38 eV, but 19 missed by over 1 eV, and the worst by 3.9 eV. Sorted afterwards, those with a face that is said to be made neutral by a partly filled plane, or with a warning of a field, did no better than predicting no change, and those with a gap of over 6 eV were about 1.2 eV off. The work and the dipole are unchecked. About a fifth of the library was added after this comparison: most of its magnets, ordered alloys and semimetals, every crystal of over 24 atoms, and those with Pr, Nd or a noble gas.", "properties": {"valence offset": {"bar": "missed, with a mean error in a change of 0.92 eV, against a bar of 0.35 and 1.76 for predicting no change", "least_change_taken_as_resolved": "0.95 eV"}, "conduction offset": {"bar": "missed, with a mean error in a change of 0.70 eV, against a bar of 0.35 and 1.42 for predicting no change", "least_change_taken_as_resolved": "0.95 eV"}}}, "known_limit": "Where a line on other endings gives only their values, their warnings weren't printed. Such an ending may have a field, charge in its bands, next to no gap or rearranged atoms, as about half of those in a test of junctions did. Our DFT code often warns that a k-mesh, which is shifted off Γ, lacks the crystal's symmetry. For 107 bulk crystals with that warning, the HSE06 gaps were within 0.1 eV of VASP's. Its effect on the slabs is untested.", "warnings": ["Nothing tests whether the two crystals would react, or whether this interface could be grown. Other faces, endings or oxygen contents can give very different values."], "caution": "Some of these results are doubtful; see the notes after them.", "substrate": {"formula": "BeS", "space_group": "F-43m", "lattice_lengths_A": [4.865, 4.865, 4.865], "face": "(110)", "cells_in_the_ending": 1, "outer_planes_before_relaxing": "BeS, BeS at 1.7 Å", "hse06_gap_eV": 4.08, "spin_orbit_coupling_included": false, "bare_ionisation_energy_eV": 7.18, "bare_electron_affinity_eV": 3.1}, "film": {"formula": "Zr3GeO8", "space_group": "I-42m", "lattice_lengths_A": [5.009, 5.009, 10.454], "face": "(001)", "cells_in_the_ending": 1, "outer_planes_before_relaxing": "O₂, ZrGe at 0.9 Å, O₂ at 1.9 Å, O₂ at 2.6 Å", "hse06_gap_eV": 5.72, "spin_orbit_coupling_included": true, "bare_ionisation_energy_eV": 8.64, "bare_electron_affinity_eV": 2.92}, "fit": "2 cells of Zr₃GeO₈(001) on 3 of BeS(110), with [010] along [001], in 50.2 Å² and 162 atoms; the film is strained by +3.0% and −2.9% in the plane and +0.4% along its normal", "values": {"valence_offset_eV": -2.76, "conduction_offset_eV": -1.12, "work_of_separation_J_per_m2": 0.96, "shortest_distance_across_A": 1.6, "interface_dipole_eV": -1.29, "alignment": "staggered (type II), with the lower conduction edge in Zr₃GeO₈ and the higher valence edge in BeS"}, "standard_errors": {}, "definitions": {"valence_offset_eV": "The film's valence edge less the substrate's.", "conduction_offset_eV": "The film's conduction edge less the substrate's.", "work_of_separation_J_per_m2": "The energy to part the interface into two relaxed slabs, with the film still strained.", "shortest_distance_across_A": "The shortest distance between an atom of the substrate and one of the film.", "interface_dipole_eV": "How far joining raises the film's levels against the substrate's, from where a common vacuum level puts them."}, "search": ["the learned potential PET-MAD, with D3's dispersion, relaxed 32 placings of 2 pairs of endings, and has a work of separation of 1.09 J/m² for this one", "BeS ends, before relaxing and in one cell of its face, in BeS, BeS at 1.7 Å", "Zr₃GeO₈ ends, before relaxing and in one cell of its face, in O₂, ZrGe at 0.9 Å, O₂ at 1.9 Å, O₂ at 2.6 Å"], "other_endings": ["in the same DFT with Zr₃GeO₈ ending in O₂, Zr₂ at 1.0 Å, O₂ at 1.9 Å, O₂ at 2.6 Å, which ranks 0.31 J/m² behind: valence offset −1.99 eV, conduction offset −0.35 eV, dipole −0.40 eV and work of separation 0.66 J/m²"], "bonding": "shortest distance across 1.60 Å (O–Be, the film's atom first); contacts within 1.17 times their covalent radii and 0.7 Å of both atoms' shortest: O–Be 6.0 per nm² at 1.60–1.64 Å, Zr–S 4.0 per nm² at 2.62–2.70 Å", "structure": {"cell_A": [[0.0, 4.865, 0.0], [-10.32, 0.0, 0.0], [0.0, 0.0, 53.76]], "symbols": "Be S Be S Be S Be S Be S Be S Be S Be S Be S Be S Be S Be S Be S Be S Be S Be S Be S Be S Be S Be S Be S Be S Be S Be S Be S Be S Be S Be S Be S Be S Be S Be S Be S O O Zr Zr O O O O Zr Ge O O O O Zr Zr O O O O Zr Ge O O O O Zr Zr O O O O Zr Ge O O O O Zr Zr O O O O Zr Ge O O O O Zr Zr O O O O Zr Ge O O O O Zr Zr O O O O Zr Ge O O O O Zr Zr O O O O Zr Ge O O O O Zr Zr O O O O Zr Ge O O", "substrate_atoms": 66, "positions_from_the_learned_potential_A": [[-6.88, 4.53, 7.86], [-5.16, 3.59, 7.37], [-5.16, 2.43, 9.12], [-6.88, 1.22, 9.18], [-6.88, 4.86, 10.91], [-5.16, 3.64, 10.88], [-5.16, 2.43, 12.6], [-6.88, 1.22, 12.6], [-6.88, 0.0, 14.32], [-5.16, 3.65, 14.32], [-5.16, 2.43, 16.04], [-6.88, 1.22, 16.04], [-6.88, 0.0, 17.76], [-5.16, 3.65, 17.76], [-5.16, 2.43, 19.48], [-6.88, 1.22, 19.48], [-6.9, 0.02, 21.25], [-5.18, 3.64, 21.19], [-5.11, 2.36, 22.87], [-6.86, 1.26, 22.97], [-6.69, 4.83, 24.69], [-5.07, 3.5, 24.6], [-3.44, 4.53, 7.86], [-1.72, 3.59, 7.37], [-1.72, 2.43, 9.12], [-3.44, 1.22, 9.18], [-3.44, 4.86, 10.91], [-1.72, 3.64, 10.88], [-1.72, 2.43, 12.6], [-3.44, 1.22, 12.6], [-3.44, 0.0, 14.32], [-1.72, 3.65, 14.32], [-1.72, 2.43, 16.04], [-3.44, 1.22, 16.04], [-3.44, 0.0, 17.76], [-1.72, 3.65, 17.76], [-1.72, 2.43, 19.48], [-3.44, 1.22, 19.48], [-3.45, 4.82, 21.15], [-1.71, 3.66, 21.14], [-1.76, 2.39, 22.81], [-3.43, 1.15, 22.8], [-3.34, 4.79, 24.49], [-1.77, 3.42, 24.54], [-0.0, 4.53, 7.86], [-8.6, 3.59, 7.37], [-8.6, 2.43, 9.12], [-10.32, 1.22, 9.18], [-10.32, 4.86, 10.91], [-8.6, 3.64, 10.88], [-8.6, 2.43, 12.6], [0.0, 1.22, 12.6], [-10.32, 0.0, 14.32], [-8.6, 3.65, 14.32], [-8.6, 2.43, 16.04], [-10.32, 1.22, 16.04], [-10.32, 0.0, 17.76], [-8.6, 3.65, 17.76], [-8.6, 2.43, 19.48], [-10.32, 1.22, 19.48], [-10.3, 0.01, 21.22], [-8.6, 3.64, 21.22], [-8.62, 2.5, 23.04], [-0.03, 1.26, 22.9], [-0.25, 4.85, 24.58], [-8.65, 4.0, 24.58], [-3.06, 0.02, 46.39], [-0.28, 2.6, 46.39], [-1.67, 3.74, 45.49], [-4.25, 1.31, 45.38], [-2.68, 2.3, 44.54], [-0.66, 0.31, 44.54], [-3.18, 4.82, 43.7], [-0.15, 2.65, 43.7], [-1.67, 1.3, 42.82], [-4.25, 3.73, 42.8], [-0.16, 4.81, 41.89], [-3.17, 2.66, 41.89], [-0.68, 2.28, 41.13], [-2.66, 0.33, 41.13], [-4.25, 1.3, 40.25], [-1.67, 3.73, 40.11], [-0.07, 4.7, 39.24], [-3.26, 2.76, 39.23], [-0.6, 2.37, 38.49], [-2.73, 0.23, 38.49], [-4.25, 3.73, 37.56], [-1.67, 1.3, 37.56], [-2.73, 2.37, 36.63], [-0.6, 0.23, 36.62], [-3.26, 4.71, 35.89], [-0.08, 2.76, 35.88], [-1.67, 3.73, 35.0], [-4.25, 1.3, 34.86], [-2.65, 2.27, 33.99], [-0.68, 0.33, 33.98], [-3.18, 4.8, 33.24], [-0.15, 2.66, 33.24], [-1.67, 1.3, 32.31], [-4.25, 3.73, 32.31], [-0.12, 4.86, 31.43], [-3.24, 2.64, 31.31], [-0.79, 2.27, 30.52], [-2.67, 0.27, 30.67], [-4.26, 1.27, 29.84], [-1.93, 3.64, 29.49], [-0.35, 4.71, 28.74], [-3.69, 2.82, 28.59], [-1.19, 2.56, 27.61], [-2.92, 0.27, 28.14], [-4.64, 4.14, 27.12], [-1.94, 1.13, 26.86], [-3.39, 0.76, 25.86], [-0.52, 0.38, 26.13], [-8.22, 0.02, 46.39], [-5.44, 2.6, 46.39], [-6.83, 3.74, 45.49], [-9.41, 1.31, 45.38], [-7.84, 2.3, 44.54], [-5.82, 0.31, 44.54], [-8.34, 4.82, 43.7], [-5.31, 2.65, 43.7], [-6.83, 1.3, 42.82], [-9.41, 3.73, 42.8], [-5.32, 4.81, 41.89], [-8.33, 2.66, 41.89], [-5.84, 2.28, 41.13], [-7.82, 0.33, 41.13], [-9.41, 1.3, 40.25], [-6.83, 3.73, 40.11], [-5.23, 4.7, 39.24], [-8.42, 2.76, 39.23], [-5.76, 2.37, 38.49], [-7.89, 0.23, 38.49], [-9.41, 3.73, 37.56], [-6.83, 1.3, 37.56], [-7.89, 2.37, 36.63], [-5.76, 0.23, 36.62], [-8.42, 4.71, 35.89], [-5.24, 2.76, 35.88], [-6.83, 3.73, 35.0], [-9.41, 1.3, 34.86], [-7.81, 2.27, 33.99], [-5.84, 0.33, 33.98], [-8.34, 4.8, 33.24], [-5.31, 2.66, 33.24], [-6.83, 1.3, 32.31], [-9.41, 3.73, 32.31], [-5.28, 4.84, 31.38], [-8.36, 2.66, 31.37], [-5.9, 2.3, 30.56], [-7.83, 0.32, 30.66], [-9.51, 1.13, 29.82], [-7.05, 3.66, 29.58], [-5.55, 0.12, 28.7], [-8.74, 2.73, 28.83], [-6.28, 2.74, 27.72], [-8.17, 0.15, 28.08], [-9.67, 3.66, 27.09], [-7.32, 1.43, 27.13], [-8.74, 2.02, 26.37], [-6.24, 0.49, 26.13]], "relaxed_positions_A": [[-6.88, 4.53, 7.86], [-5.16, 3.59, 7.37], [-5.16, 2.43, 9.12], [-6.88, 1.22, 9.18], [-6.88, 4.86, 10.91], [-5.16, 3.64, 10.88], [-5.16, 2.43, 12.6], [-6.88, 1.22, 12.6], [-6.88, 0.0, 14.32], [-5.16, 3.65, 14.32], [-5.16, 2.43, 16.04], [-6.88, 1.22, 16.04], [-6.88, 0.0, 17.76], [-5.16, 3.65, 17.76], [-5.16, 2.43, 19.48], [-6.88, 1.22, 19.48], [-6.9, 0.02, 21.24], [-5.17, 3.64, 21.2], [-5.12, 2.35, 22.86], [-6.87, 1.26, 22.99], [-6.68, 4.86, 24.7], [-5.07, 3.5, 24.63], [-3.44, 4.53, 7.86], [-1.72, 3.59, 7.37], [-1.72, 2.43, 9.12], [-3.44, 1.22, 9.18], [-3.44, 4.86, 10.91], [-1.72, 3.64, 10.88], [-1.72, 2.43, 12.6], [-3.44, 1.22, 12.6], [-3.44, 0.0, 14.32], [-1.72, 3.65, 14.32], [-1.72, 2.43, 16.04], [-3.44, 1.22, 16.04], [-3.44, 0.0, 17.76], [-1.72, 3.65, 17.76], [-1.72, 2.43, 19.48], [-3.44, 1.22, 19.48], [-3.45, 4.82, 21.14], [-1.71, 3.66, 21.16], [-1.76, 2.39, 22.81], [-3.44, 1.14, 22.81], [-3.35, 4.79, 24.49], [-1.78, 3.41, 24.56], [-0.0, 4.53, 7.86], [-8.6, 3.59, 7.37], [-8.6, 2.43, 9.12], [-10.32, 1.22, 9.18], [-10.32, 4.86, 10.91], [-8.6, 3.64, 10.88], [-8.6, 2.43, 12.6], [0.0, 1.22, 12.6], [-10.32, 0.0, 14.32], [-8.6, 3.65, 14.32], [-8.6, 2.43, 16.04], [-10.32, 1.22, 16.04], [-10.32, 0.0, 17.76], [-8.6, 3.65, 17.76], [-8.6, 2.43, 19.48], [-10.32, 1.22, 19.48], [-10.31, 0.01, 21.21], [-8.6, 3.64, 21.24], [-8.62, 2.5, 23.05], [-0.04, 1.25, 22.93], [-0.25, 4.86, 24.6], [-8.64, 4.0, 24.63], [-3.05, 0.05, 46.41], [-0.27, 2.63, 46.4], [-1.67, 3.77, 45.5], [-4.24, 1.34, 45.4], [-2.67, 2.33, 44.56], [-0.65, 0.34, 44.56], [-3.18, 4.85, 43.72], [-0.15, 2.68, 43.72], [-1.66, 1.33, 42.84], [-4.24, 3.76, 42.82], [-0.16, 4.84, 41.91], [-3.17, 2.69, 41.91], [-0.67, 2.31, 41.15], [-2.65, 0.36, 41.15], [-4.24, 1.33, 40.27], [-1.66, 3.76, 40.13], [-0.07, 4.73, 39.25], [-3.26, 2.79, 39.25], [-0.6, 2.4, 38.51], [-2.73, 0.26, 38.51], [-4.24, 3.76, 37.58], [-1.66, 1.33, 37.58], [-2.73, 2.4, 36.64], [-0.6, 0.26, 36.64], [-3.25, 4.74, 35.9], [-0.07, 2.79, 35.9], [-1.66, 3.77, 35.02], [-4.24, 1.33, 34.88], [-2.65, 2.3, 34.0], [-0.68, 0.36, 34.0], [-3.18, 4.84, 33.26], [-0.15, 2.69, 33.26], [-1.66, 1.33, 32.33], [-4.24, 3.76, 32.33], [-0.12, 4.89, 31.46], [-3.24, 2.66, 31.36], [-0.78, 2.3, 30.55], [-2.68, 0.29, 30.71], [-4.25, 1.31, 29.85], [-1.9, 3.68, 29.5], [-0.33, 4.75, 28.79], [-3.67, 2.87, 28.63], [-1.17, 2.59, 27.65], [-2.89, 0.32, 28.16], [-4.61, 4.19, 27.12], [-1.94, 1.19, 26.85], [-3.39, 0.75, 25.88], [-0.53, 0.38, 26.16], [-8.21, 0.05, 46.41], [-5.43, 2.63, 46.4], [-6.83, 3.77, 45.5], [-9.4, 1.34, 45.4], [-7.83, 2.33, 44.56], [-5.81, 0.34, 44.56], [-8.34, 4.85, 43.72], [-5.31, 2.68, 43.72], [-6.82, 1.33, 42.84], [-9.4, 3.76, 42.82], [-5.32, 4.84, 41.91], [-8.33, 2.69, 41.91], [-5.83, 2.31, 41.15], [-7.81, 0.36, 41.15], [-9.4, 1.33, 40.27], [-6.82, 3.76, 40.13], [-5.23, 4.73, 39.25], [-8.42, 2.79, 39.25], [-5.76, 2.4, 38.51], [-7.89, 0.26, 38.51], [-9.4, 3.76, 37.58], [-6.82, 1.33, 37.58], [-7.89, 2.4, 36.64], [-5.76, 0.26, 36.64], [-8.41, 4.74, 35.9], [-5.23, 2.79, 35.9], [-6.82, 3.77, 35.02], [-9.4, 1.33, 34.88], [-7.81, 2.3, 34.0], [-5.84, 0.36, 34.0], [-8.34, 4.84, 33.26], [-5.31, 2.69, 33.26], [-6.82, 1.33, 32.33], [-9.4, 3.76, 32.33], [-5.28, 4.86, 31.41], [-8.36, 2.67, 31.42], [-5.89, 2.32, 30.6], [-7.84, 0.33, 30.71], [-9.49, 1.18, 29.85], [-7.01, 3.71, 29.6], [-5.53, 0.16, 28.73], [-8.72, 2.79, 28.89], [-6.28, 2.77, 27.76], [-8.15, 0.2, 28.13], [-9.64, 3.7, 27.12], [-7.31, 1.46, 27.16], [-8.77, 2.03, 26.45], [-6.24, 0.52, 26.15]], "largest_force_eV_per_A": 0.042}, "notes_on_the_results": {"warnings": ["The interface has rearranged, moving an atom of O in Zr₃GeO₈ by 1.8 Å. The work includes that, and another search could end elsewhere."]}, "run_times": ["structure search with the learned potential PET-MAD and D3 (162 atoms): 405 s on 16 vCPUs (AMD EPYC).", "r²SCAN+rVV10 potentials and edges of a bulk crystal in our DFT code, 2 runs (2 to 12 atoms): 4 to 9 s each on 16 vCPUs (AMD EPYC, Intel Xeon).", "HSE06 band edges of a bulk crystal in our DFT code, 2 runs (2 to 12 atoms): 6 to 13 s each on 16 vCPUs (AMD EPYC).", "r²SCAN+rVV10 relaxation of a slab in our DFT code, 5 runs (66 to 162 atoms): 29 to 345 s each on 16 vCPUs (AMD EPYC).", "r²SCAN+rVV10 single point of a slab in our DFT code, 5 runs (66 to 162 atoms): 35 to 199 s each on 16 vCPUs (AMD EPYC, Intel Xeon)."]}